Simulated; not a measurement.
{"formula": "Y4FeB14", "space_group": "P4/mnc", "property": "orbital make-up of the electronic states", "method": {"name": "r²SCAN, with Löwdin's projections of the states", "program": "our DFT code", "known_error": "In our tests on 61 crystals, our DFT code and VASP agreed within 0.05 eV on a centre and 1 point on a share nine times in ten, but another choice of orbitals often changes a share by 10 to 60% of itself, and typically moves a centre by 0.1 eV, or by 0.3 for an early metal's d and 0.7 for a metal's p."}, "notes": ["Our DFT code projects the states on free atoms' orbitals, made orthogonal by Löwdin's method, and our own script averages over energy, so counts and shares are approximate.", "A shell's centre is the mean energy of the middle 80% of its filled states, over all its element's atoms, and its marks are the means around their 10% and 90% points. Its count includes its share of the bonds, so a formally empty shell has one too.", "Energies are from the Fermi level, and states are counted down to −12 eV, or −17 for Y 4d and B 2p. A shell may have gaps between its marks, so its centre is a mean and needn't be a level. Weight in a distant band can pull a mark far out, and the centre too.", "Densities of states are of both spins, and are converged to about 5%, except beside narrow peaks and in dips. Those at the Fermi level are averaged over about 0.1 eV, so beside a steep edge they take in its tail.", "The rest of the states lies in shells that aren't named, such as most elements' outer s, or in no orbital, as between the atoms. Most metals' empty p shells aren't projected on, so their neighbours' counts and shares take in part of that weight.", "The d shell of Y is wide enough to take in part of the neighbours' states, so its weight in the filled states and at the Fermi level can be too high.", "The remaining notes are on the crystal's structure and ground state.", "r²SCAN can give a metal moments that are too large, or that the real one lacks, and can choose the wrong order."], "caution": "The crystal's structure or ground state is in some doubt; see the notes after the results.", "values": {"filled_shells": {"Y 4d": {"electrons_per_atom": 1.9, "centre_eV": -3.79, "lower_mark_eV": -9.3, "upper_mark_eV": -0.6}, "Fe 3d": {"electrons_per_atom": 6.8, "centre_eV": -2.03, "lower_mark_eV": -4.4, "upper_mark_eV": -0.6}, "B 2p": {"electrons_per_atom": 2.5, "centre_eV": -4.62, "lower_mark_eV": -9.9, "upper_mark_eV": -1.5}}, "states_at_the_fermi_level_per_eV_per_atom": 0.19, "mean_states_per_eV_per_atom_in_ranges_from_the_fermi_level": {"−1.5 to 0 eV": 0.29, "−0.3 to 0 eV": 0.21, "0 to 0.3 eV": 0.17, "0 to 1.5 eV": 0.18}, "shares_at_the_fermi_level_percent": {"Y 4d": 36, "B 2p": 36, "Fe 3d": 24, "the rest": 4}, "states_at_the_fermi_level_per_eV_per_atom_of_its_element": {"Y 4d": 0.33, "Fe 3d": 0.87, "B 2p": 0.094}}, "structure": {"cell": {"a": 7.21, "c": 7.552}, "sites": [["Y", "8h", 0.1919, 0.3287, 0], ["Fe", "2a", 0, 0, 0], ["B", "4e", 0, 0, 0.3885], ["B", "8g", 0.0872, 0.5872, 0.25], ["B", "16i", 0.0381, 0.8265, 0.2307]], "relaxed_in": "r²SCAN", "starting_structure": "a guess, made by putting other elements into another crystal's structure, and relaxing or resizing it with learned potentials"}, "ground_state": {"method": "r²SCAN", "program": "our DFT code", "energy_above_hull_meV_per_atom": 0, "magnetic_order": "antiferromagnetic", "kind_of_order_is_decided_in_this_method": false}, "notes_on_the_results": {"notes": ["Within 1.5 eV of the Fermi level the density of states, per eV and atom and averaged over about 0.1 eV, is highest (0.42) at −1.25 eV. Within 1.5 eV of the Fermi level it is lowest (0.13) at +1.20 eV.", "The remaining notes are on the crystal's structure and ground state.", "The magnetic order is undecided, since the lowest states are too close to rank with confidence."]}, "run_times": {"this_property": ["Our DFT code, r²SCAN single point with density of states (76 atoms, 75 k-points, 405-point k-mesh for the density of states, spin-polarised): 7.5 min on 16 vCPUs (AMD EPYC)."]}}